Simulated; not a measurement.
{"formula": "K2Pd3ThS6", "space_group": "Fmmm", "property": "Bader charges", "method": {"name": "r²SCAN+rVV10, with Bader's analysis of the density", "program": "our DFT code", "known_error": "In our tests on over 100 crystals, our DFT code's and VASP's mean charges of an element differed by 0.01 e in the median, and by about 0.3 e at most, in perchlorates, where our DFT code's match a calculation with all the electrons."}, "notes": ["Sites are numbered by element in the order of the structure's list, and are given only where an element's atoms differ by 0.05 e or more.", "A Bader charge is not an oxidation state: in a salt it's usually smaller, and in an alloy it also counts how the atoms share the space.", "Our own script averages the atoms' charges, and gives any maximum of the density on a bond between two like atoms of a non-metal or metalloid to those atoms.", "The values leave out spin–orbit coupling.", "The remaining notes are on the crystal's structure and ground state.", "The gap in r²SCAN+rVV10 is typically 20 to 30% too narrow, by our tests."], "values": {"mean_charges_e": {"K": 0.86, "Pd": 0.26, "Th": 2.29, "S": -0.8}, "charges_of_unlike_sites_e": {"K1": 0.83, "K2": 0.88}, "mean_basin_volumes_Å3": {"K": 21.4, "Pd": 19.8, "Th": 20.3, "S": 27.6}}, "structure": {"cell": {"a": 9.856, "b": 13.827, "c": 16.971}, "sites": [["K", "8f", 0.25, 0.25, 0.25], ["K", "8h", 0, 0.2053, 0], ["Pd", "8g", 0.3206, 0, 0], ["Pd", "16n", 0.1585, 0, 0.1548], ["Th", "8i", 0, 0, 0.3311], ["S", "16m", 0, 0.118, 0.195], ["S", "32p", 0.1974, 0.1178, 0.401]], "relaxed_in": "r²SCAN+rVV10", "starting_structure": "a guess, made by putting other elements into another crystal's structure, and relaxing or resizing it with learned potentials"}, "ground_state": {"method": "r²SCAN+rVV10", "program": "our DFT code", "energy_above_hull_meV_per_atom": 17, "magnetic_order": "none"}, "run_times": {"this_property": ["Our DFT code, r²SCAN+rVV10 single point with Bader charges (24 atoms, 72 k-points): 12 s on 16 vCPUs (AMD EPYC)."]}}